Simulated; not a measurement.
{"reaction": "SiH2Cl2 + SiHCl → SiH2ClSiHCl2", "what": "Insertion in the gas: SiHCl inserts into the Si–Cl bond.", "about": "One reaction of two uncharged molecules in the gas. The first is a precursor for atomic layer or chemical vapour deposition, a fragment of one or the product of its earlier exchanges, and the other a co-reactant, etchant, by-product or radical that it may meet. Such reactions run where doses overlap, and are only analogues of those on a surface. The reaction was listed by rule, so the same pair may react faster in another way, and its molecules may never have been made. Each is taken as a monomer, though some, such as BH3 and many of Al's, dimerise. Formulas show which atoms are joined, and no multiple bonds.", "method": {"program": "PySCF 2.15.1, in Gaussian basis sets with density fitting. Elements beyond Kr have scalar-relativistic core potentials, and lighter ones no relativity.", "search": "The learned potential OrbMol-v2 searched each molecule's shapes, conformers and spins. It sought the path from random guesses with the bonds half made, and by drawing the free molecules together, and followed each saddle down on both sides. Isomers of one complex are taken to interconvert freely.", "structures": "The lowest few forms of each molecule and the lowest path's saddles were relaxed in ωB97X-D3(BJ), in def2-TZVP with def2-SVP on C and H. So were that path's intermediates, and the reactants' complex and the deepest one where the potential binds them by over 34 kJ/mol, in one whole spin. That functional also gave the harmonic vibrations (by finite differences), the dipoles, the Mayer bond orders and the Hirshfeld charges, whose free atoms are spherical, spin-restricted Hartree–Fock ones.", "energies": "Single points on those structures in def2-TZVPD, with no counterpoise correction. ωB97M-V is the main method, and each molecule has the spin that is lowest in it. Open shells are unrestricted, and so is a singlet saddle, pair's complex or molecule with a partly filled d shell, where ωB97X-D3(BJ) finds that lower. Those states were tested for stability only in that functional, from which the others start. The d⁰ molecules of Cr, Ru and Os were tested too, unless a doubt says otherwise, but are taken as open shells only where all four functionals prefer that by 8 kJ/mol or more, since exact exchange favours it. Other singlet molecules are restricted and untested. r²SCAN has no exact exchange, and usually puts barriers too low. Spin–orbit coupling is left out, but for the levels of free O, OH and halogen atoms, which are from separate first-order PBE0 runs in our DFT code.", "CCSD(T)": "On restricted Hartree–Fock orbitals with a frozen core, in def2-TZVPP, plus MP2's change on going to def2-QZVPP. It isn't extrapolated to a complete basis. Transition metals' outer s and p shells, and the d shells of Ga to Br and In to I, are correlated in these valence bases with no counterpoise correction, which overbinds their saddles and complexes (by up to 26 kJ/mol, or 39%, in a few tests in MP2).", "thermal_terms": "Ideal gases at 1 bar, of rigid rotors with unscaled harmonic vibrations, each in one conformer. The entropy of modes under about 100 cm⁻¹ is damped by Grimme's formula. All the methods share these terms.", "rates": "Transition-state theory from the free reactants over each saddle, with Eckart's tunnelling. That is in series with their meeting, as hard spheres 5 Å across, and with the products' parting, by detailed balance with such a meeting (or for a single product, with its falling apart at kT/h). They're forward rates, in the limit of high pressure, with any complex in a steady state. An error of 10 kJ/mol changes one eightfold at 300 °C. The shared entropies' error can be tenfold too, and isn't in the spread."}, "known_errors": ["Against measurements on small molecules, ωB97M-V missed three of our five marks. Its reaction enthalpies are off by 7 kJ/mol on average (8%) in 27 cases with no transition metal, which passed, and by 20 (24%) in 14 with one, which missed. Its 16 rates of abstraction are off threefold on average, which passed. Its 12 other rates are off twentyfold, and their changes between like cases by 106%, which missed. The worst are its only two of transition metals: Ti(NMe2)4 with NH3 is ten million times too slow, for no known reason, and Fe(CO)4 with H2, which changes spin, 20,000 times too fast. Its 20 activation energies are off by 7 kJ/mol (42%), which missed. In that order CCSD(T), which lacks that Ti case, is off by 6%, 16%, elevenfold, eightfold and 21%. Four more cases have no calculated rate. Nearly all the rates are of silanes and germanes, and none is of Mo, W, Ru, Rh or Ir, nor of an exchange between centres, a silylation, an addition to an oxo or a transfer of O.", "In 47 random cases with a rate, most of them small, a separate search from other random starts gave one over ten times higher in 1 (2%), by 300,000 times, and over ten times lower in 2.", "DFT refines only the potential's lowest saddle for a stage, unless that fails. "], "molecules": {"SiH2Cl2": {"spin": "singlet", "reacting_bonds": ["Si–Cl 2.04 Å, order 1.18"], "charges_e": ["Si +0.35"], "dipole_D": 1.23, "symmetry_number": 2}, "SiHCl": {"spin": "singlet", "dipole_D": 1.05, "symmetry_number": 1}, "SiH2ClSiHCl2": {"spin": "singlet", "reacting_bonds": ["Si–Si 2.32 Å, order 0.91", "Si–Cl 2.04 Å, order 1.18"], "charges_e": ["Si +0.25", "Si +0.26"], "dipole_D": 1.1, "symmetry_number": 1}}, "the_parted_bond_in_the_product": "Si–Cl 3.54 Å, order 0.02", "reaction_enthalpy_at_298_K_kJ_mol": {"ωB97M-V": -171.7, "PW6B95-D3(BJ)": -183.8, "PBE0-D3(BJ)": -200.0, "r²SCAN-D4": -200.9, "CCSD(T)": -179.0, "range": "29.2 kJ/mol, 16% of their mean size", "signs": "agree"}, "of_which_zero_point_kJ_mol": 9.3, "reaction_entropy_at_298_K_J_mol_K": -154.5, "ωB97M-V_reaction_free_energy_at_1_bar_kJ_mol": {"100 °C": -113.3, "200 °C": -97.0, "300 °C": -80.8, "400 °C": -64.7}, "paths": [{"whole_spin": "singlet", "tries": 192, "path": "The lowest found. A lower one may exist.", "stages": [{"saddle_between": "the reactants' complex and the product, by descents in DFT", "imaginary_mode_cm-1": "154i", "enthalpy_over_the_free_reactants_at_298_K_kJ_mol": {"ωB97M-V": 1.0, "PW6B95-D3(BJ)": -15.2, "PBE0-D3(BJ)": -26.1, "r²SCAN-D4": -27.1, "CCSD(T)": 5.7, "range": "32.8 kJ/mol, 218% of their mean size", "signs": "differ"}, "of_which_zero_point_kJ_mol": 5.9, "entropy_at_298_K_J_mol_K": -165.2, "parting": ["Si–Cl 2.23 Å, order 0.74"], "forming": ["Si–Si 2.50 Å, order 0.66", "Si–Cl 2.32 Å, order 0.64"], "charge_on_the_first_reactants_atoms_e": -0.01, "structure_Å": "Cl 0.00 0.00 0.00; Si 2.03 -0.38 0.84; H 3.14 0.31 0.16; H 2.18 -1.68 1.51; Cl 1.74 0.88 2.48; Si 1.25 -1.49 -1.26; H 0.94 -0.90 -2.60; Cl 0.11 -3.20 -1.21"}]}], "rates": {"°C": [100, 200, 300, 400], "log10_rate_constant_cm3_per_molecule_and_s": {"ωB97M-V": [-15.2, -15.0, -14.9, -14.7], "PW6B95-D3(BJ)": [-13.0, -13.2, -13.4, -13.5], "PBE0-D3(BJ)": [-11.4, -12.0, -12.4, -12.6], "r²SCAN-D4": [-11.3, -11.9, -12.3, -12.6], "CCSD(T)": [-15.9, -15.5, -15.3, -15.1], "range": [4.6, 3.6, 3.0, 2.5]}, "ωB97M-V_log10_chance_per_collision": [-5.8, -5.6, -5.5, -5.4], "ωB97M-V_limited_at_300_°C_by": "a saddle", "ωB97M-V_tunnelling_factor_at_the_highest_saddle": [1.0, 1.0, 1.0, 1.0]}, "doubts": ["A single product has to lose its energy in collisions, so at a reactor's low pressure the rate can be far lower, or the product may fall apart in another way.", "Some of these results are doubtful; see the notes after them."], "notes_on_the_results": {"doubts": ["Its highest saddle lies below the free reactants in electronic energy, where transition-state theory overstates the rate. No barrier was sought on the way into the complex before it."]}, "run_times": ["search over shapes, conformers and spins, with the learned potential OrbMol-v2, 3 runs (3 to 8 atoms): 13 to 15 s each on 4 vCPUs (AMD EPYC, Intel Xeon).", "ωB97X-D3(BJ) relaxations and vibrations, and single points in four functionals, in PySCF, 2 runs (3 to 5 atoms): 33 to 66 s each on 4 vCPUs (AMD EPYC).", "ωB97X-D3(BJ) relaxations and vibrations, and single points in four functionals, in PySCF (8 atoms): 194 s on 8 vCPUs (AMD EPYC).", "search for a reaction's path, with the learned potential OrbMol-v2, 2 runs (8 atoms): 121 to 157 s each on 16 vCPUs (AMD EPYC, Intel Xeon).", "ωB97X-D3(BJ) saddle search and vibrations, and single points in four functionals, in PySCF (8 atoms): 627 s on 8 vCPUs (AMD EPYC).", "CCSD(T) in a triple-zeta basis, and MP2 in that and a quadruple-zeta one, in PySCF, 2 runs (8 atoms): 228 to 439 s each on 8 vCPUs (AMD EPYC).", "CCSD(T) in a triple-zeta basis, and MP2 in that and a quadruple-zeta one, in PySCF, 2 runs (3 to 5 atoms): 40 to 63 s each on 4 vCPUs (AMD EPYC)."]}